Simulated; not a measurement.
{"film": "amorphous In–Ga–Zn oxide (In:Ga:Zn = 5:1:6)", "defect": "a doubly ionised oxygen vacancy", "series": "Oxygen vacancies in whole cells of amorphous In–Ga–Zn oxides, from film to film", "method": "Plane-wave PAW DFT in our DFT code, at the one k-point (¼, ¼, ¼) and at the film's own fixed lattice. r²SCAN found the structures, with the middle of a smooth cutoff at 330 eV in the searches and then at 540 eV. HSE06, DD-PBE0 and HISS are single points at those structures, at 510 eV. DD-PBE0 has 1/ε∞ = 0.256 of exact exchange, by the film's calculated ε∞, and HISS is a double range-separated hybrid. An even number of electrons was relaxed without spin, and then tested for a lower magnetic state in r²SCAN, but not in the hybrids. \"HSE06, relaxed\" has each structure converged again in HSE06. The search alone was at the k-point (½, ½, ½). A site is named by the metals about its O in the perfect film. A vacancy's site is the O's place that is left over when all O are matched to those by the least movement. The vacancy was relaxed at every O, and again with each near O halfway into it. Further starts came from a learned potential, which relaxed nine hard shakes at every O, and annealed the 16 lowest sites for 16 ps at up to 900 K. The neutral vacancy was relaxed at every O and about the lowest ionised forms, with metals drawn together, but had no anneal of its own, which may raise the level. A neutral form counts only if it keeps its electrons, though one that gives them to the conduction band may lie lower. A minimum or a hop wasn't kept if its atoms that move over 0.5 Å (16 or more, for a neutral form) form a chain across the cell, and so join their own images. A glass can relax for good when it's disturbed. So at low or limiting minima the defect was undone and the film relaxed, and any gain of over 0.05 eV was added back there, and at each minimum that is nearer to that film than to the first. That test can miss a gain, so a low site may still owe some of its depth to one. It can also find a gain that a form hadn't taken, which puts that form too high. A vacancy's O was put back in its own place and in other holes, 24 of them for the lowest sites. Hops between those minima were then tried in rounds, the likeliest to carry the flow first, by nudged elastic bands, and each saddle was converged and relaxed down both sides. It gets the lesser of their gains, and lies no lower than either. A converged elastic band also joins its own ends, at its top, and a low one that failed to was run longer, with twice the images. A band can step over a narrow saddle or a gain, or pass through a minimum or a hop that spans the cell, and so may join its ends too low. A minimum's chain across the cell was counted from the first film. But once the search had ended, up to two refused minima of charge +2 were tested further, if they lay over 0.05 eV under the lowest and had no chain as counted from a film that had relaxed for good. Each was kept if it stayed that low after more tests for a gain, and also after allowing for its change against plain vacancies in a cell four times as large. A gain that those tests found was also added back at any kept minimum that is nearer to its film than to every earlier one. The long-range barrier is the top of the lowest way that was found from a site to its own periodic image, over the cell's lowest site, without the zero-point energy. The diffusivity D is that of one defect in equilibrium on the whole periodic network, as the mean of three axes. The search aims at the lowest way in any direction, so D is often that of one channel, which repeats from cell to cell. Rates are from harmonic transition-state theory with quantum modes and no thermal expansion, times Skodje and Truhlar's tunnelling factor for a parabolic barrier. A prefactor is one saddle's rate divided by exp(−barrier/kT), so it includes the zero-point energy, which the barrier leaves out. Every method's rate has r²SCAN's prefactor, in which any other mode within 15 cm⁻¹ of zero counts as 15. The modes are the whole cell's, at the search's settings. A site's share of the time includes its vibrations' free energy, and a rate from the lowest site counts only for that site's share. Only the sites and saddles that matter most were converged at 540 eV, and have their own hybrids and modes. The rest keep the search's energies, moved as those moved on average, though a hybrid can reorder them by a few tenths of an eV. A linear fit of ours, of the hybrids' energies to interatomic distances, then picked any further minima of charge +2 that a hybrid might put under the lowest, and up to three of those were converged too. One was passed over if it lay in another relaxed film, or if its own or a neighbour's undoing showed a gain in r²SCAN, or by that fit one of over half its depth in a hybrid. No value is the fit's. It also picked saddles to converge, where their assumed heights made a hybrid's way across seem too low or too high. A step's free energy is never taken as lower than that of either end. Where unconverged minima more than halved D in that way, the weightiest were converged too. A missed hop would make D too low, and a missed deeper site too high. A real film also has rarer and deeper sites than one cell, and other defects that trap, so fewer defects should move more slowly there. A formation energy has the Fermi level at the same method's conduction edge, with the atoms at rest, counts O from ½O₂ and H from ½H₂, and has Kumagai and Oba's correction for a charge's images, as the mean over the cell's converged structures at that charge. The level is the Fermi level at which the lowest forms that were found at the two charges tie, wherever they lie in the cell. It's counted from that edge, so one in the gap is negative. D is the vacancy's, as the net flow of O that it carries, and not a tracer's. D at the edge is for the Fermi level at the conduction edge, if the ionised vacancy freely becomes the cell's lowest neutral one, which is assumed not to move. That one's hops would raise it, and a lower neutral form would lower it. It leaves out the charge +1, and the change in vibrations between those two. In, Ga and Zn count as bonded to O within 2.65, 2.35 and 2.5 Å, and to H within 2.45, 2.2 and 2.25. A bond to O is broken or made if it passes that by 0.15 Å on both sides.", "film's_making": "The film is modelled by 7 cubic, periodic and stoichiometric cells of 162 atoms, with no surface and no hydrogen of their own. A learned potential cooled each from a melt, at 10 K/ps from 1,900 to 700 K, at no pressure. 1 more of this film's cells was dropped for beginning to crystallise. r²SCAN relaxed the cells to zero pressure, though a cube keeps a shear stress of about 1 GPa, and aged them: it put a vacancy (neutral, and +2) or a proton at each O, or a hydride beside each metal atom, relaxed, undid that and relaxed again, and kept any form that was over 0.04 eV lower with no O–O or metal–metal bond. A wider search can still find lower ones. A sputtered or ALD film isn't made so, and its structure may differ.", "known_errors": "An ionised vacancy's change fills much of so small a cell, so one cell's figures are rough. In six cells of different compositions, r²SCAN's search went on with more starts at every O, about 65% more hops and a longer anneal at 1,000 K. That found a lower way across in three, by 0.10 to 0.32 eV, and moved the barrier by 0.13 eV (root mean square; 9%) and D at 300 °C by 0.9 of a decade. In 12 cells the lowest site and the two weightiest saddles were converged again in a cell eight times as large, in r²SCAN at the lower cutoff and with no new search. The heights of 19 saddles moved by 0.27 eV (root mean square; 19% of the mean barrier), and by up to 0.8, while 5 didn't converge. None of those cells was of lowered density. A minimum that is nearer to several relaxed films than to the first takes the greatest of their gains, which may be too much. At the search's own sites every method takes r²SCAN's gain, which the lowest has in about a third of the cells. Some of a site's depth in a hybrid may be a gain of the film's that r²SCAN lacks. The remaining tests were of single hops in such films. At the full cutoff and with opposite finite differences, 12 hops' r²SCAN prefactors moved by 0.08 of a decade (root mean square; 20%), but the harmonic approximation itself wasn't tested. At the same structures, 31 r²SCAN barriers differed in VASP by 0.05 eV (root mean square; 6%). Against the RPA at the same structures, 36 barriers of defects with H were on average 12% lower in r²SCAN, and 7 to 8% in HSE06 and DD-PBE0, while HISS's scattered by 12%. For 24 of bare vacancies, the root mean square difference was 5% in HSE06 and DD-PBE0, 10% in r²SCAN and 14% in HISS.", "lab_check": "We found no measured barrier or rate that is known to be this defect's, so these values are unchecked. Models of films' anneals and transistors' drift that were built on like calculations have missed their tests against measurements.", "cell": {"name": "cell 3", "atoms": "In30 Ga6 Zn36 O90", "side_Å": 12.78, "film's_density_g/cm³": 6.14, "defects_per_cm³": "5e+20"}, "search": "644 relaxations and 630 tried hops gave 613 minima and 334 saddles that were kept. Of those, 7 sites and 11 tops were converged at 540 eV and kept, which in r²SCAN at 300 °C have 93% of the defect's time and 86% of the resistance. The main ones are given.", "lowest_sites": [{"site": "O 157 (InZn3)", "film's_change": {"furthest_move": "O by 1.21 Å", "move_over_0.5_Å": "6 O, 2 In and 4 Zn", "bonds_broken": "2 In–O and 2 Zn–O", "bonds_made": "4 In–O and 7 Zn–O"}, "over_the_lowest_eV": {"r²SCAN": 0.0, "HSE06": 0.02, "DD-PBE0": 0.02, "HISS": 0.14, "HSE06, relaxed": 0.01}, "share_of_the_defect's_time_in_r²SCAN": {"100 °C": "54%", "400 °C": "38%"}}, {"site": "O 157 (InZn3)", "film's_change": {"furthest_move": "O by 1.50 Å", "move_over_0.5_Å": "6 O, 7 Zn and 4 In", "bonds_broken": "3 In–O and 4 Zn–O", "bonds_made": "6 In–O and 7 Zn–O"}, "over_the_lowest_eV": {"r²SCAN": 0.0, "HSE06": 0.0, "DD-PBE0": 0.0, "HISS": 0.0, "HSE06, relaxed": 0.0}, "share_of_the_defect's_time_in_r²SCAN": {"100 °C": "3%", "400 °C": "3%"}}, {"site": "O 157 (InZn3)", "film's_change": {"furthest_move": "O by 1.22 Å", "move_over_0.5_Å": "7 O, 4 Zn and 1 In", "bonds_broken": "2 In–O and 2 Zn–O", "bonds_made": "3 In–O and 6 Zn–O"}, "over_the_lowest_eV": {"r²SCAN": 0.01, "HSE06": 0.02, "DD-PBE0": 0.02, "HISS": 0.16, "HSE06, relaxed": 0.01}, "share_of_the_defect's_time_in_r²SCAN": {"100 °C": "32%", "400 °C": "25%"}}], "lowest_way_across_in_r²SCAN": {"steps": 20, "sites": "O 78 (In2Zn2), O 156 (InZn2), O 106 (Zn4), O 156 (InZn2), O 78 (In2Zn2), O 157 (InZn3), O 73 (GaZn3), O 78 (In2Zn2)"}, "limiting_steps": [{"step": "O moves into the vacancy", "top": "a saddle", "sites": ["GaZn3", "In2Zn2"], "O_moves_Å": 2.24, "film's_change": {"furthest_move": "O by 2.24 Å", "move_over_0.5_Å": "3 O, 1 Zn and 1 In", "bonds_broken": "3 In–O and 3 Zn–O", "bonds_made": "3 In–O and 3 Zn–O"}, "moving_O's_metals": "Zn at 1.90 Å (4 O), In at 2.06 Å (5 O), Zn at 2.13 Å (4 O)", "atoms_within_3.5_Å_of_the_moving_O_xyz": "O 0.00 0.00 0.00; Zn 1.04 1.05 1.20; In -1.15 -0.05 -1.72; Zn 1.36 -1.45 -0.75; O 0.83 -2.51 0.77; O 0.09 -1.63 -2.23; Zn -1.68 0.16 2.19; O 1.14 2.54 -0.11; O -0.44 1.52 2.57; O -2.01 1.85 -1.76; In -1.11 3.04 -0.39; O 1.78 0.07 2.75", "imaginary_wavenumber_cm⁻¹": 78, "over_the_lowest_site_eV": {"r²SCAN": 1.46, "HSE06": 1.35, "DD-PBE0": 1.35, "HISS": 1.29, "HSE06, relaxed": 1.32}, "prefactor_from_r²SCAN's_lowest_site_THz": {"100 °C": 0.16, "200 °C": 0.22, "300 °C": 0.26, "400 °C": 0.29}, "share_of_the_network's_resistance_in_r²SCAN": {"100 °C": "36%", "400 °C": "19%"}, "sets_the_barrier_in": ["r²SCAN"]}, {"step": "O moves into the vacancy", "top": "a saddle", "sites": ["GaZn3", "In2Zn2"], "O_moves_Å": 2.26, "film's_change": {"furthest_move": "O by 2.26 Å", "move_over_0.5_Å": "3 O, 1 Zn and 1 In", "bonds_broken": "2 In–O and 3 Zn–O", "bonds_made": "2 In–O and 3 Zn–O"}, "moving_O's_metals": "Zn at 1.90 Å (4 O), In at 2.06 Å (5 O), Zn at 2.19 Å (4 O)", "atoms_within_3.5_Å_of_the_moving_O_xyz": "O 0.00 0.00 0.00; Zn 1.06 1.06 1.16; In -1.08 -0.04 -1.75; Zn 1.44 -1.45 -0.80; Zn -1.64 0.15 2.17; O 0.90 -2.49 0.71; O 0.15 -1.61 -2.27; O 1.19 2.54 -0.15; O -0.42 1.53 2.54; O -1.95 1.87 -1.80; O 1.81 0.09 2.71; In -1.06 3.06 -0.43; O -3.27 0.27 1.18", "imaginary_wavenumber_cm⁻¹": 103, "over_the_lowest_site_eV": {"r²SCAN": 1.49, "HSE06": 1.36, "DD-PBE0": 1.36, "HISS": 1.29, "HSE06, relaxed": 1.33}, "prefactor_from_r²SCAN's_lowest_site_THz": {"100 °C": 0.28, "200 °C": 0.39, "300 °C": 0.47, "400 °C": 0.52}, "share_of_the_network's_resistance_in_r²SCAN": {"100 °C": "21%", "400 °C": "18%"}}, {"step": "the film rearranges about the defect", "top": "a saddle", "sites": ["Zn4"], "O_moves_Å": 1.0, "film's_change": {"furthest_move": "Ga by 1.03 Å", "move_over_0.5_Å": "1 Ga and 2 O", "bonds_broken": "1 In–O and 1 Ga–O", "bonds_made": "1 Ga–O"}, "moving_O's_metals": "Zn at 1.91 Å (4 O), Zn at 1.92 Å (4 O), Zn at 1.93 Å (4 O)", "atoms_within_3.5_Å_of_the_moving_O_xyz": "O 0.00 0.00 0.00; Zn 0.58 1.70 -0.65; Zn -0.32 -1.89 -0.05; Zn -0.76 0.69 1.63; O -0.82 2.39 0.55; O 1.28 -2.36 -1.02; O -1.80 -1.85 -1.34; In -2.97 -0.25 -0.71; O -2.75 0.57 1.32; Ga 2.71 -1.27 -1.13; O -1.34 -2.56 1.50; O 3.34 -0.22 0.28; O -0.32 -0.05 3.40; O 2.28 2.57 -0.65", "imaginary_wavenumber_cm⁻¹": 65, "over_the_lowest_site_eV": {"r²SCAN": 1.43, "HSE06": 1.5, "DD-PBE0": 1.5, "HISS": 1.55, "HSE06, relaxed": 1.48}, "prefactor_from_r²SCAN's_lowest_site_THz": {"100 °C": 0.17, "200 °C": 0.23, "300 °C": 0.26, "400 °C": 0.29}, "share_of_the_network's_resistance_in_r²SCAN": {"100 °C": "18%", "400 °C": "8%"}}, {"step": "the film rearranges about the defect", "top": "a saddle", "sites": ["InZn2"], "O_moves_Å": 0.93, "film's_change": {"furthest_move": "O by 1.02 Å", "move_over_0.5_Å": "3 O and 2 Zn", "bonds_broken": "3 In–O and 2 Zn–O", "bonds_made": "1 Ga–O and 3 Zn–O"}, "moving_O's_metals": "Zn at 2.08 Å (4 O), In at 2.09 Å (5 O), In at 2.12 Å (5 O)", "atoms_within_3.5_Å_of_the_moving_O_xyz": "O 0.00 0.00 0.00; Zn -1.91 0.66 -0.49; In -0.65 -0.29 1.97; In 0.71 1.01 -1.73; O -2.37 -1.23 -0.57; Ga -0.94 -2.29 -1.14; O -2.07 1.43 1.27; O 0.89 -2.56 -1.07; O 2.67 0.79 -0.99; O -1.49 1.10 -2.32; Zn 1.67 -2.39 0.89; Zn 2.81 0.43 1.20; O 1.75 1.80 1.94; O 0.18 -2.29 2.20; O 1.14 -0.57 -3.11", "imaginary_wavenumber_cm⁻¹": 38, "over_the_lowest_site_eV": {"r²SCAN": 1.58, "HSE06": 1.52, "DD-PBE0": 1.52, "HISS": 1.52, "HSE06, relaxed": 1.52}, "prefactor_from_r²SCAN's_lowest_site_THz": {"100 °C": 0.04, "200 °C": 0.052, "300 °C": 0.06, "400 °C": 0.065}, "share_of_the_network's_resistance_in_r²SCAN": {"100 °C": "1%", "400 °C": "2%"}, "sets_the_barrier_in": ["HISS"]}, {"step": "one O shifts, by under 1.5 Å", "top": "a saddle", "sites": ["Zn4"], "O_moves_Å": 0.91, "film's_change": {"furthest_move": "O by 0.91 Å", "move_over_0.5_Å": "1 O", "bonds_made": "1 In–O"}, "moving_O's_metals": "Zn at 1.91 Å (4 O), Zn at 1.92 Å (4 O), Zn at 1.93 Å (4 O)", "atoms_within_3.5_Å_of_the_moving_O_xyz": "O 0.00 0.00 0.00; Zn 0.58 1.70 -0.65; Zn -0.31 -1.89 -0.04; Zn -0.76 0.69 1.63; O -0.83 2.40 0.55; O 1.28 -2.36 -1.04; O -1.81 -1.86 -1.32; In -2.97 -0.24 -0.70; O -2.75 0.58 1.33; Ga 2.71 -1.28 -1.14; O -1.32 -2.56 1.51; O 3.33 -0.22 0.27; O -0.31 -0.06 3.40; O 2.27 2.57 -0.64", "imaginary_wavenumber_cm⁻¹": 62, "over_the_lowest_site_eV": {"r²SCAN": 1.43, "HSE06": 1.5, "DD-PBE0": 1.5, "HISS": 1.55, "HSE06, relaxed": 1.47}, "prefactor_from_r²SCAN's_lowest_site_THz": {"100 °C": 0.14, "200 °C": 0.18, "300 °C": 0.22, "400 °C": 0.24}, "share_of_the_network's_resistance_in_r²SCAN": {"100 °C": "0%", "400 °C": "0%"}, "sets_the_barrier_in": ["HSE06", "DD-PBE0", "HSE06, relaxed"]}], "long-range_barrier_eV": {"r²SCAN": 1.46, "HSE06": 1.5, "DD-PBE0": 1.5, "HISS": 1.52, "HSE06, relaxed": 1.47}, "its_range_across_methods": {"eV": 0.06, "percent_of_their_mean": 4}, "that_barrier_plus_the_lowest_site's_formation_energy_eV": {"r²SCAN": 2.65, "HSE06": 2.95, "DD-PBE0": 3.62, "HISS": 4.0, "HSE06, relaxed": 3.0}, "plainly_relaxed_vacancies_over_the_lowest_site_in_r²SCAN_eV": {"least": 0.19, "median": 1.6}, "level_(+2/0)_between_the_lowest_forms,_from_the_conduction_edge_eV": {"r²SCAN": 0.67, "HSE06": 0.46, "DD-PBE0": 0.14, "HISS": 0.15, "HSE06, relaxed": 0.42}, "diffusivity": {"100 °C": {"log10_of_D_in_cm²/s": {"r²SCAN": -22.9, "HSE06": -22.9, "DD-PBE0": -22.9, "HISS": -22.7, "HSE06, relaxed": -22.7}, "range_in_decades": 0.3, "log10_of_D_at_the_edge": "the same"}, "200 °C": {"log10_of_D_in_cm²/s": {"r²SCAN": -18.6, "HSE06": -18.6, "DD-PBE0": -18.5, "HISS": -18.3, "HSE06, relaxed": -18.4}, "range_in_decades": 0.3, "log10_of_D_at_the_edge": "the same"}, "300 °C": {"log10_of_D_in_cm²/s": {"r²SCAN": -15.8, "HSE06": -15.7, "DD-PBE0": -15.7, "HISS": -15.5, "HSE06, relaxed": -15.6}, "range_in_decades": 0.4, "log10_of_D_at_the_edge": "the same"}, "400 °C": {"log10_of_D_in_cm²/s": {"r²SCAN": -13.9, "HSE06": -13.8, "DD-PBE0": -13.8, "HISS": -13.5, "HSE06, relaxed": -13.7}, "range_in_decades": 0.4, "log10_of_D_at_the_edge": "the same"}}, "Arrhenius_fit_of_D": {"activation_energy_eV": {"r²SCAN": 1.5, "HSE06": 1.52, "DD-PBE0": 1.52, "HISS": 1.52, "HSE06, relaxed": 1.5}, "log10_of_D0_in_cm²/s": {"r²SCAN": -2.7, "HSE06": -2.3, "DD-PBE0": -2.4, "HISS": -2.1, "HSE06, relaxed": -2.4}}, "notes": ["The defect was undone at 63 minima of charge +2, and gains of up to 0.37 eV were added back at 46 of all 613. Without that, r²SCAN's barrier in the search would be 1.57 eV and not 1.45.", "At 1 of the converged sites and tops the run in relaxed HSE06 failed or moved away, so the HSE06 single point stands in, plus the others' mean change on relaxing.", "In r²SCAN the level rests on a shallow neutral vacancy, whose electrons the band would probably take in a larger cell."], "run_times": ["rough r²SCAN relaxations of a search, in our DFT code, 251 runs (162 atoms): 41 to 1,832 s each on 4 vCPUs (AMD EPYC, Intel Xeon).", "rough r²SCAN searches for saddles, from guesses or nudged elastic bands, with their descents, in our DFT code, 314 runs (161 atoms): 105 to 7,584 s each on 4 vCPUs (AMD EPYC, Intel Xeon).", "rough r²SCAN nudged elastic bands with twice the images, and their saddles and descents, in our DFT code, 3 runs (161 atoms): 346 to 645 s each on 8 vCPUs (AMD EPYC).", "r²SCAN relaxation and single point, in our DFT code, 7 runs (161 atoms): 163 to 532 s each on 8 vCPUs (AMD EPYC, Intel Xeon).", "single points in HSE06, DD-PBE0, HISS, with the search for lower states, in our DFT code, 18 runs (161 atoms): 38 to 95 s each on one H100.", "HSE06 relaxation and single point, in our DFT code, 7 runs (161 atoms): 21 to 33 s each on one H100.", "the whole cell's rough r²SCAN force constants, by finite differences, in our DFT code, 18 runs (161 atoms): 125 to 157 s each on one H100.", "r²SCAN saddle search and single point, in our DFT code, 11 runs (161 atoms): 162 to 491 s each on 8 vCPUs (AMD EPYC, Intel Xeon).", "HSE06 saddle search and single point, in our DFT code, 11 runs (161 atoms): 30 to 96 s each on one H100.", "the molecule O₂ in each method, in our DFT code (2 atoms): 66 s on one H200."]}